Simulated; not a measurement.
{"formula": "Sc3PtSn3", "space_group": "C2/m", "property": "Bader charges", "method": {"name": "r²SCAN, with Bader's analysis of the density", "program": "our DFT code", "known_error": "In our tests on over 100 crystals, our DFT code's and VASP's mean charges of an element differed by 0.01 e in the median, and by about 0.3 e at most, in perchlorates, where our DFT code's match a calculation with all the electrons."}, "notes": ["Sites are numbered by element in the order of the structure's list, and are given only where an element's atoms differ by 0.05 e or more.", "A Bader charge is not an oxidation state: in a salt it's usually smaller, and in an alloy it also counts how the atoms share the space.", "Our own script averages the atoms' charges, and gives any maximum of the density on a bond between two like atoms of a non-metal or metalloid to those atoms.", "Electrons between the atoms, as in an electride, count as an atom's unless the density has a maximum there.", "The values leave out spin–orbit coupling."], "structure": {"cell": {"a": 10.613, "b": 4.263, "c": 14.527, "beta": 108.95}, "sites": [["Sc", "4i", 0.0088, 0, 0.3718], ["Sc", "4i", 0.0977, 0, 0.9281], ["Sc", "4i", 0.2236, 0, 0.238], ["Pt", "4i", 0.2686, 0, 0.6281], ["Sn", "4i", 0.3559, 0, 0.4669], ["Sn", "4i", 0.3676, 0, 0.9226], ["Sn", "4i", 0.5024, 0, 0.7739]], "relaxed_in": "r²SCAN", "starting_structure": "a guess, made by putting other elements into a known structure and scaling its cell"}, "values": {"mean_charges_e": {"Sc": 1.51, "Pt": -1.84, "Sn": -0.89}, "charges_of_unlike_sites_e": {"Sc1": 1.55, "Sc2": 1.42, "Sc3": 1.55, "Sn1": -0.09, "Sn2": -1.39, "Sn3": -1.2}, "mean_basin_volumes_Å3": {"Sc": 12.7, "Pt": 27.5, "Sn": 29.9}}, "ground_state": {"method": "r²SCAN", "program": "our DFT code", "energy_above_hull_meV_per_atom": 76, "magnetic_order": "none"}, "run_times": {"this_property": ["Our DFT code, r²SCAN single point with Bader charges (14 atoms, 288 k-points): 19 s on 16 vCPUs (AMD EPYC)."]}}